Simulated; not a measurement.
{"film": "amorphous In–Zn oxide (In:Zn = 1:3)", "defect": "one H in an oxygen vacancy", "series": "Single H atoms in oxygen vacancies in amorphous In–Zn oxide (In:Zn = 1:3), from site to site", "method": "Plane-wave PAW DFT in our DFT code, at the one k-point (¼, ¼, ¼) and at the film's own fixed lattice. r²SCAN found the structures, with the middle of a smooth cutoff at 330 eV in the searches and then at 540 eV. HSE06, DD-PBE0 and HISS are single points at those structures, at 510 eV. DD-PBE0 has 1/ε∞ = 0.252 of exact exchange, by the film's calculated ε∞, and HISS is a double range-separated hybrid. An even number of electrons was relaxed without spin, and then tested for a lower magnetic state in r²SCAN, but in the hybrids only at saddles with a narrow gap. \"HSE06, relaxed\" is no single point, but has each structure converged again in HSE06. At each charge DFT relaxed starting structures about the site, and for a full shell that stayed there a learned potential proposed more. The lowest form at the site was taken, which needn't be the lowest in the cell. Where hops were searched, it then settled, step by step, into any lower minimum that it reaches with its electrons kept, either over less than 0.2 eV or, if that minimum is no hop away, by a way no higher than its lowest hop. Values are for the settled form unless they say otherwise. Only forms with the H on metal were searched, and a hydroxyl beside trapped electrons may lie lower. Further electrons count as the defect's if a metal within 4.2 Å of the H has a good share of them, so their trap may be a new bond beside it. Some starts at −1 moved metals or an O by 1 to 3 Å to make room for one, and how fast such a form arises is unknown. The learned potential followed up only the first round of those starts, and only where that gave a new or lower form. A hop moves an O or H by over 1.5 Å to another site, or changes what an H is bonded to. It keeps any trapped electrons at every minimum and saddle on its way, and in r²SCAN has a barrier back of at least 0.15 eV. Its barrier is r²SCAN's highest saddle over the start, with no zero-point energy or correction for images. Where it has several, those within 0.1 eV of that one were tested too, and some lower ones, as where its prefactor is large. Its rate adds the waiting time over any of them that lengthens the wait by a quarter or more in some method. An untested one may still be the slowest. A rate is along that one way, and counts no time in any minimum but the start. A hop's end may fall further. A single hop may be undone, so these aren't the activation energies of diffusion. Climbing-image nudged elastic bands (NEBs) ran towards the likeliest neighbouring minima. A saddle was sought at each hump, and any that converged was relaxed down both sides, until saddles, or NEBs with no hump, joined the two ends, or a few rounds had run. The lowest hops found are given, with each sort of end in turn. Rates are from harmonic transition-state theory with quantum modes and no thermal expansion, times Skodje and Truhlar's tunnelling factor for a parabolic barrier. A prefactor is one saddle's rate divided by exp(−barrier/kT), so it includes the zero-point energy, which the barrier leaves out. Every method's rate has r²SCAN's prefactor, in which any other mode within 15 cm⁻¹ of zero counts as 15. The modes are the whole cell's, at the lower cutoff. Structures and charges are r²SCAN's. In, Ga and Zn count as bonded to O within 2.65, 2.35 and 2.5 Å, and to H within 2.45, 2.2 and 2.25. A bond to O is broken or made if it passes that by 0.15 Å on both sides. Coordinates are in Å from the O, the vacant site, the H or the middle of two H.", "film's_making": "The film is modelled by 7 cubic, periodic and stoichiometric cells of 153 atoms, with no surface and no hydrogen of their own. A learned potential cooled each from a melt, at 30 K/ps from 1,900 to 700 K, at no pressure. Most compositions were cooled more slowly, but those like this one then tend to crystallise. 3 more of this film's cells were dropped for beginning to crystallise. r²SCAN relaxed the cells to zero pressure, though a cube keeps a shear stress of about 1 GPa, and aged them: it put a vacancy (neutral, and +2) or a proton at each O, or a hydride beside each metal atom, relaxed, undid that and relaxed again, and kept any form that was over 0.04 eV lower with no O–O or metal–metal bond. A wider search can still find lower ones. A sputtered or ALD film isn't made so, and its structure may differ.", "known_errors": "At 34 sites r²SCAN's search was repeated with twice the effort and another seed. Of their 50 lowest barriers, 37 stayed within 0.05 eV. The rest moved by a median of 24%, and three several-fold, mostly as the defect began in another form. At the full cutoff and with opposite finite differences, 12 hops' r²SCAN prefactors moved by 0.08 of a decade (root mean square; 20%), but the harmonic approximation itself wasn't tested. Converged again in cells eight times as large, in r²SCAN at the lower cutoff, 61 barriers moved by 0.10 eV (root mean square; 12% of their mean), and most where the defect rearranges the film widely. Nine more had saddles whose filled level lay over r²SCAN's conduction edge or within 0.3 eV of it, and at least four of those ionised. Even with their electrons kept at the defect, the nine fell by 25% on average (17% in HSE06 at those structures), and two by over 75%. At the same structures, 31 r²SCAN barriers differed in VASP by 0.05 eV (root mean square; 6%). Against the RPA at the same structures, 36 barriers of defects with H were on average 12% lower in r²SCAN, and 7 to 8% in HSE06 and DD-PBE0, while HISS's scattered by 12%. For 24 of bare vacancies, the root mean square difference was 5% in HSE06 and DD-PBE0, 10% in r²SCAN and 14% in HISS.", "lab_check": "We found no measured barrier or rate that is known to be this defect's, so these values are unchecked. Models of films' anneals and transistors' drift that were built on like calculations have missed their tests against measurements.", "cell": {"atoms": "In18 Zn54 O81", "side_Å": 12.42, "film's_density_g/cm³": 6.03}, "site": "cell 7, site 83 (InZn3), an O that was chosen at random, apart from its cell's others", "charges": [{"charge": "+1", "start": {"vacant_O_site_in_the_perfect_film": {"its_metals_(and_how_many_O_each_has)": "Zn at 1.95 Å (4 O), Zn at 2.02 Å (4 O), Zn at 2.10 Å (4 O), In at 2.14 Å (5 O)", "Bader_charge_e": -1.31, "electron's_potential_energy_over_the_mean_at_O_eV": 0.35}, "hydrogen_is": "H on metal", "hydrogen": [{"nearest_O_Å": 2.77, "its_metals": "Zn at 1.67 Å (3 O), In at 2.02 Å (4 O)", "Bader_charge_e": -0.47}]}, "search": "48 relaxations at neighbouring places, 18 NEBs and 23 saddles", "ionising": "It can give electrons to the conduction band, as it becomes a hydroxyl. In r²SCAN the lowest such way found has its top 2.22 eV over the start. That is only an upper bound, and has no rate, since the band lies well over its true edge at this k-point.", "hops": "None with a converged saddle and its electrons trapped all the way was found within about 3 eV, which doesn't show that there is none."}], "note_on_the_runs": "A run of rough relaxations has up to four, with the time of all and the steps of the longest.", "run_times": ["rough r²SCAN relaxations of a search, in our DFT code, 14 runs (153 atoms): 299 to 493 s each on 8 vCPUs (AMD EPYC, Intel Xeon).", "rough r²SCAN bands, with their saddles and descents, in our DFT code, 18 runs (153 atoms): 127 to 1,302 s each on 8 vCPUs (AMD EPYC).", "r²SCAN saddle search and single point, in our DFT code (153 atoms): 309 s on 8 vCPUs (AMD EPYC)."]}